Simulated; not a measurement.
{"series": "The (110) films of Co (fcc)", "what_changes": "the thickness", "about": "These values are gathered from the members' own records, and the series may have further members that aren't given here. A pair of members is compared in the methods that have both. The methods disagree on it if two put it in opposite orders, each by more than any stated margin, and it's otherwise too close to tell if one is within that margin. Signs are counted likewise. A percentage is null where the mean size is within the margin. Agreement between methods doesn't show that they're right.", "quantities": [{"quantity": "the ballistic conductance per area along [1-10], in 1/(fΩ m²)", "methods_and_checks": ["Plane-wave DFT in VASP, for perfect, free-standing cuts through the crystal, relaxed in PBEsol in their shortest repeat, and scaled to each other method's lattice. Sizes are nominal. The ballistic conductance counts the open channels at 300 K, and isn't a resistivity. It hasn't been checked against measurements."], "members": [{"member": "0.49 nm, of Co4", "PBEsol": 1.46, "r²SCAN": 1.36, "RPBE": 1.41}, {"member": "0.73 nm, of Co6", "PBEsol": 1.36, "r²SCAN": 1.34, "RPBE": 1.3}, {"member": "1.10 nm, of Co9", "note": "A start with moments didn't settle or gave no result, so a lower magnetic state may be missed.", "PBEsol": 1.37, "r²SCAN": 1.28, "RPBE": 1.32}, {"member": "1.84 nm, of Co15", "note": "A start with moments didn't settle or gave no result, so a lower magnetic state may be missed.", "PBEsol": 1.36, "r²SCAN": 1.18, "RPBE": 1.3}, {"member": "2.94 nm, of Co24", "note": "A start with moments didn't settle or gave no result, so a lower magnetic state may be missed.", "PBEsol": 1.38, "r²SCAN": 1.16, "RPBE": 1.3}], "agreement": {"margin": 0.05, "all methods": {"on_each_member's_sign": {"agree": 5, "disagree": 0}, "on_each_pair's_order": {"agree": 3, "disagree": 0, "too_close_to_tell": 7}}, "r²SCAN against PBEsol": {"on_each_member's_sign": {"agree": 5, "disagree": 0}, "on_each_pair's_order": {"agree": 3, "disagree": 0, "too_close_to_tell": 7}, "mean_difference": -0.122, "mean_absolute_difference_as_percent_of_the_mean_size": 8.8, "mean_absolute_difference_in_changes_between_members_as_percent_of_their_mean_size": null}, "RPBE against PBEsol": {"on_each_member's_sign": {"agree": 5, "disagree": 0}, "on_each_pair's_order": {"agree": 4, "disagree": 0, "too_close_to_tell": 6}, "mean_difference": -0.06, "mean_absolute_difference_as_percent_of_the_mean_size": 4.3, "mean_absolute_difference_in_changes_between_members_as_percent_of_their_mean_size": null}}}, {"quantity": "the ballistic conductance per area along [001], in 1/(fΩ m²)", "methods_and_checks": ["Plane-wave DFT in VASP, for perfect, free-standing cuts through the crystal, relaxed in PBEsol in their shortest repeat, and scaled to each other method's lattice. Sizes are nominal. The ballistic conductance counts the open channels at 300 K, and isn't a resistivity. It hasn't been checked against measurements."], "members": [{"member": "0.49 nm, of Co4", "PBEsol": 1.36, "r²SCAN": 1.36, "RPBE": 1.3}, {"member": "0.73 nm, of Co6", "PBEsol": 1.38, "r²SCAN": 1.2, "RPBE": 1.28}, {"member": "1.10 nm, of Co9", "note": "A start with moments didn't settle or gave no result, so a lower magnetic state may be missed.", "PBEsol": 1.4, "r²SCAN": 1.16, "RPBE": 1.32}, {"member": "1.84 nm, of Co15", "note": "A start with moments didn't settle or gave no result, so a lower magnetic state may be missed.", "PBEsol": 1.4, "r²SCAN": 1.12, "RPBE": 1.34}, {"member": "2.94 nm, of Co24", "note": "A start with moments didn't settle or gave no result, so a lower magnetic state may be missed.", "PBEsol": 1.41, "r²SCAN": 1.09, "RPBE": 1.34}], "agreement": {"margin": 0.05, "all methods": {"on_each_member's_sign": {"agree": 5, "disagree": 0}, "on_each_pair's_order": {"agree": 0, "disagree": 2, "too_close_to_tell": 8}}, "r²SCAN against PBEsol": {"on_each_member's_sign": {"agree": 5, "disagree": 0}, "on_each_pair's_order": {"agree": 0, "disagree": 0, "too_close_to_tell": 10}, "mean_difference": -0.204, "mean_absolute_difference_as_percent_of_the_mean_size": 14.7, "mean_absolute_difference_in_changes_between_members_as_percent_of_their_mean_size": null}, "RPBE against PBEsol": {"on_each_member's_sign": {"agree": 5, "disagree": 0}, "on_each_pair's_order": {"agree": 0, "disagree": 0, "too_close_to_tell": 10}, "mean_difference": -0.074, "mean_absolute_difference_as_percent_of_the_mean_size": 5.3, "mean_absolute_difference_in_changes_between_members_as_percent_of_their_mean_size": null}}}, {"quantity": "the excess energy over the bulk and any surplus element, for the nominal surface, as a mean of both faces, in J/m²", "methods_and_checks": ["Plane-wave DFT in VASP, for perfect, free-standing cuts through the crystal, relaxed in PBEsol in their shortest repeat, and scaled to each other method's lattice. Sizes are nominal. The ballistic conductance counts the open channels at 300 K, and isn't a resistivity. It hasn't been checked against measurements."], "members": [{"member": "0.49 nm, of Co4", "PBEsol": 2.87, "r²SCAN": 2.68, "RPBE": 2.16}, {"member": "0.73 nm, of Co6", "PBEsol": 2.87, "r²SCAN": 2.72, "RPBE": 2.16}, {"member": "1.10 nm, of Co9", "note": "A start with moments didn't settle or gave no result, so a lower magnetic state may be missed.", "PBEsol": 2.89, "r²SCAN": 2.72, "RPBE": 2.17}, {"member": "1.84 nm, of Co15", "note": "A start with moments didn't settle or gave no result, so a lower magnetic state may be missed.", "PBEsol": 2.88, "r²SCAN": 2.71, "RPBE": 2.17}, {"member": "2.94 nm, of Co24", "note": "A start with moments didn't settle or gave no result, so a lower magnetic state may be missed.", "PBEsol": 2.88, "r²SCAN": 2.72, "RPBE": 2.17}], "agreement": {"margin": 0.03, "all methods": {"on_each_member's_sign": {"agree": 5, "disagree": 0}, "on_each_pair's_order": {"agree": 0, "disagree": 0, "too_close_to_tell": 10}}, "r²SCAN against PBEsol": {"on_each_member's_sign": {"agree": 5, "disagree": 0}, "on_each_pair's_order": {"agree": 0, "disagree": 0, "too_close_to_tell": 10}, "mean_difference": -0.168, "mean_absolute_difference_as_percent_of_the_mean_size": 5.8, "mean_absolute_difference_in_changes_between_members_as_percent_of_their_mean_size": null}, "RPBE against PBEsol": {"on_each_member's_sign": {"agree": 5, "disagree": 0}, "on_each_pair's_order": {"agree": 0, "disagree": 0, "too_close_to_tell": 10}, "mean_difference": -0.712, "mean_absolute_difference_as_percent_of_the_mean_size": 24.7, "mean_absolute_difference_in_changes_between_members_as_percent_of_their_mean_size": null}}}]}